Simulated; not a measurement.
{"film": "amorphous Ga–Zn oxide (Ga:Zn = 2:1)", "defect": "one H in an oxygen vacancy", "series": "Single H atoms in oxygen vacancies in amorphous Ga–Zn oxide (Ga:Zn = 2:1), from site to site", "method": "Plane-wave PAW DFT in our DFT code, at the one k-point (¼, ¼, ¼) and at the film's own fixed lattice. r²SCAN found the structures, with the middle of a smooth cutoff at 330 eV in the searches and then at 540 eV. HSE06, DD-PBE0 and HISS are single points at those structures, at 510 eV. DD-PBE0 has 1/ε∞ = 0.313 of exact exchange, by the film's calculated ε∞, and HISS is a double range-separated hybrid. An even number of electrons was relaxed without spin, and then tested for a lower magnetic state in r²SCAN, but in the hybrids only at saddles with a narrow gap. \"HSE06, relaxed\" is no single point, but has each structure converged again in HSE06. At each charge DFT relaxed starting structures about the site, and for a full shell that stayed there a learned potential proposed more. The lowest form at the site was taken, which needn't be the lowest in the cell. Where hops were searched, it then settled, step by step, into any lower minimum that it reaches with its electrons kept, either over less than 0.2 eV or, if that minimum is no hop away, by a way no higher than its lowest hop. Values are for the settled form unless they say otherwise. Only forms with the H on metal were searched, and a hydroxyl beside trapped electrons may lie lower. Further electrons count as the defect's if a metal within 4.2 Å of the H has a good share of them, so their trap may be a new bond beside it. Some starts at −1 moved metals or an O by 1 to 3 Å to make room for one, and how fast such a form arises is unknown. The learned potential followed up only the first round of those starts, and only where that gave a new or lower form. A hop moves an O or H by over 1.5 Å to another site, or changes what an H is bonded to. It keeps any trapped electrons at every minimum and saddle on its way, and in r²SCAN has a barrier back of at least 0.15 eV. Its barrier is r²SCAN's highest saddle over the start, with no zero-point energy or correction for images. Where it has several, those within 0.1 eV of that one were tested too, and some lower ones, as where its prefactor is large. Its rate adds the waiting time over any of them that lengthens the wait by a quarter or more in some method. An untested one may still be the slowest. A rate is along that one way, and counts no time in any minimum but the start. A hop's end may fall further. A single hop may be undone, so these aren't the activation energies of diffusion. Climbing-image nudged elastic bands (NEBs) ran towards the likeliest neighbouring minima. A saddle was sought at each hump, and any that converged was relaxed down both sides, until saddles, or NEBs with no hump, joined the two ends, or a few rounds had run. The lowest hops found are given, with each sort of end in turn. Rates are from harmonic transition-state theory with quantum modes and no thermal expansion, times Skodje and Truhlar's tunnelling factor for a parabolic barrier. A prefactor is one saddle's rate divided by exp(−barrier/kT), so it includes the zero-point energy, which the barrier leaves out. Every method's rate has r²SCAN's prefactor, in which any other mode within 15 cm⁻¹ of zero counts as 15. The modes are the whole cell's, at the lower cutoff. Structures and charges are r²SCAN's. In, Ga and Zn count as bonded to O within 2.65, 2.35 and 2.5 Å, and to H within 2.45, 2.2 and 2.25. A bond to O is broken or made if it passes that by 0.15 Å on both sides. Coordinates are in Å from the O, the vacant site, the H or the middle of two H.", "film's_making": "The film is modelled by 8 cubic, periodic and stoichiometric cells of 168 atoms, with no surface and no hydrogen of their own. A learned potential cooled each from a melt, at 10 K/ps from 1,900 to 700 K, at no pressure. r²SCAN relaxed the cells to zero pressure, though a cube keeps a shear stress of about 1 GPa, and aged them: it put a vacancy (neutral, and +2) or a proton at each O, or a hydride beside each metal atom, relaxed, undid that and relaxed again, and kept any form that was over 0.04 eV lower with no O–O or metal–metal bond. A wider search can still find lower ones. A sputtered or ALD film isn't made so, and its structure may differ.", "known_errors": "At 34 sites r²SCAN's search was repeated with twice the effort and another seed. Of their 50 lowest barriers, 37 stayed within 0.05 eV. The rest moved by a median of 24%, and three several-fold, mostly as the defect began in another form. At the full cutoff and with opposite finite differences, 12 hops' r²SCAN prefactors moved by 0.08 of a decade (root mean square; 20%), but the harmonic approximation itself wasn't tested. Converged again in cells eight times as large, in r²SCAN at the lower cutoff, 61 barriers moved by 0.10 eV (root mean square; 12% of their mean), and most where the defect rearranges the film widely. Nine more had saddles whose filled level lay over r²SCAN's conduction edge or within 0.3 eV of it, and at least four of those ionised. Even with their electrons kept at the defect, the nine fell by 25% on average (17% in HSE06 at those structures), and two by over 75%. At the same structures, 31 r²SCAN barriers differed in VASP by 0.05 eV (root mean square; 6%). Against the RPA at the same structures, 36 barriers of defects with H were on average 12% lower in r²SCAN, and 7 to 8% in HSE06 and DD-PBE0, while HISS's scattered by 12%. For 24 of bare vacancies, the root mean square difference was 5% in HSE06 and DD-PBE0, 10% in r²SCAN and 14% in HISS.", "lab_check": "We found no measured barrier or rate that is known to be this defect's, so these values are unchecked. Models of films' anneals and transistors' drift that were built on like calculations have missed their tests against measurements.", "cell": {"atoms": "Ga48 Zn24 O96", "side_Å": 12.9, "film's_density_g/cm³": 5.08}, "site": "cell 7, site 140 (Ga3), an O that was chosen at random, apart from its cell's others", "charges": [{"charge": "+1", "start": {"vacant_O_site_in_the_perfect_film": {"its_metals_(and_how_many_O_each_has)": "Ga at 1.86 Å (4 O), Ga at 1.88 Å (4 O), Ga at 1.89 Å (4 O)", "Bader_charge_e": -1.34, "electron's_potential_energy_over_the_mean_at_O_eV": -0.6}, "hydrogen_is": "H on metal", "hydrogen": [{"nearest_O_Å": 2.742, "its_metals": "Ga at 1.69 Å (3 O), Ga at 1.81 Å (4 O)", "Bader_charge_e": -0.46}]}, "search": "36 relaxations at neighbouring places, 24 NEBs and 33 saddles", "hops": [{"hop": "from H on metal to a hydroxyl", "saddles_on_the_way": 1, "H_moves_Å": [2.58], "film's_change": {"furthest_move": "O by 0.73 Å", "move_over_0.5_Å": "2 O and 1 Ga", "bonds_broken": "1 Ga–O"}, "saddle": {"its_unstable_mode_moves_most": "H", "hydrogen": [{"nearest_O_Å": 1.506, "its_metals": "Ga at 1.78 Å (3 O), Ga at 2.17 Å (3 O)", "Bader_charge_e": -0.06}], "atoms_within_3.5_Å_of_the_moving_H_xyz": "H 0.00 0.00 0.00; O -1.21 -0.34 -0.83; Ga -0.24 -0.55 1.68; Ga 1.94 0.96 0.13; Ga -1.19 1.23 -1.84; O -0.46 -2.29 1.23; O 2.34 0.29 -1.58; O -1.47 2.62 -0.61; O -1.56 0.38 2.66; O 0.37 2.04 -2.34; Ga -2.82 -1.35 -0.77; O 1.75 2.78 0.08; O 1.31 -2.79 -1.48", "imaginary_wavenumber_cm⁻¹": 1299}, "end": {"hydrogen_is": "a hydroxyl", "hydrogen": [{"nearest_O_Å": 0.997, "next_O_Å": 1.7, "between_those_O_Å": 2.64, "nearest_O's_metals": "Ga at 1.92 Å (4 O), Ga at 1.92 Å (4 O)", "Bader_charge_e": 0.63}], "trapped_electrons": {"in_a_bond_whose_level_is_mixed_with_r²SCAN's_highest_valence_state,_or_lies_under_it": "Ga with 3 O (and gains 0.62 e), Ga with 3 O (and gains 0.65 e)", "closest_of_those_metals": "Ga–Ga at 2.62 Å, against 3.47 in the perfect film"}}, "end_over_the_start_eV": {"r²SCAN": -0.34, "HSE06": -0.47, "DD-PBE0": -0.45, "HISS": -0.44, "HSE06, relaxed": -0.46}, "barrier_eV": {"r²SCAN": 1.58, "HSE06": 1.63, "DD-PBE0": 1.71, "HISS": 1.83, "HSE06, relaxed": 1.63}, "barrier's_range_across_methods": {"eV": 0.25, "percent_of_their_mean": 15}, "zero-point_change_eV": -0.07, "rates": {"100 °C": {"prefactor_THz": 330.0, "log10_of_the_rate_per_second": {"r²SCAN": -6.9, "HSE06": -7.5, "DD-PBE0": -8.5, "HISS": -10.2, "HSE06, relaxed": -7.5}, "range_in_decades": 3.3, "H's_rate_over_D's": 3.9}, "250 °C": {"prefactor_THz": 110.0, "log10_of_the_rate_per_second": {"r²SCAN": -1.2, "HSE06": -1.7, "DD-PBE0": -2.4, "HISS": -3.6, "HSE06, relaxed": -1.7}, "range_in_decades": 2.4, "H's_rate_over_D's": 2.1}, "400 °C": {"prefactor_THz": 70.0, "log10_of_the_rate_per_second": {"r²SCAN": 2.0, "HSE06": 1.6, "DD-PBE0": 1.1, "HISS": 0.2, "HSE06, relaxed": 1.6}, "range_in_decades": 1.8, "H's_rate_over_D's": 1.8}}}, {"hop": "H moves among the metals", "saddles_on_the_way": 2, "H_moves_Å": [3.05], "film's_change": {"furthest_move": "Ga by 1.34 Å", "move_over_0.5_Å": "3 Ga and 4 O", "bonds_broken": "1 Ga–O and 3 Zn–O", "bonds_made": "2 Ga–O and 1 Zn–O"}, "saddle": {"its_unstable_mode_moves_most": "H", "hydrogen": [{"nearest_O_Å": 2.32, "its_metals": "Ga at 1.59 Å (4 O)", "Bader_charge_e": -0.41}], "atoms_within_3.5_Å_of_the_moving_H_xyz": "H 0.00 0.00 0.00; Ga -1.27 0.70 -0.64; O 2.09 0.00 -1.00; O -2.14 -0.67 0.62; O -0.08 1.94 -1.71; Ga -1.24 -0.96 2.26; O -1.76 2.26 0.36; Ga 1.47 1.28 -2.26; Ga 2.19 -1.84 -0.87; Ga 2.75 1.40 0.04; O 0.79 -2.97 -0.60; O 1.59 2.64 0.77; Zn -0.17 3.29 -0.19; O -2.45 0.59 -2.14", "imaginary_wavenumber_cm⁻¹": 119}, "end": {"hydrogen_is": "H on metal", "hydrogen": [{"nearest_O_Å": 2.354, "its_metals": "Ga at 1.53 Å (3 O)", "Bader_charge_e": -0.33}]}, "end_over_the_start_eV": {"r²SCAN": 1.19, "HSE06": 1.24, "DD-PBE0": 1.23, "HISS": 1.28, "HSE06, relaxed": 1.24}, "barrier_eV": {"r²SCAN": 1.89, "HSE06": 1.9, "DD-PBE0": 1.91, "HISS": 1.94, "HSE06, relaxed": 1.9}, "barrier's_range_across_methods": {"eV": 0.05, "percent_of_their_mean": 3}, "zero-point_change_eV": 0.02, "rates": {"100 °C": {"prefactor_THz": 3.0, "log10_of_the_rate_per_second": {"r²SCAN": -13.0, "HSE06": -13.2, "DD-PBE0": -13.3, "HISS": -13.7, "HSE06, relaxed": -13.1}, "range_in_decades": 0.7, "H's_rate_over_D's": 1.0}, "250 °C": {"prefactor_THz": 3.6, "log10_of_the_rate_per_second": {"r²SCAN": -5.6, "HSE06": -5.7, "DD-PBE0": -5.8, "HISS": -6.1, "HSE06, relaxed": -5.7}, "range_in_decades": 0.5, "H's_rate_over_D's": 1.0}, "400 °C": {"prefactor_THz": 4.0, "log10_of_the_rate_per_second": {"r²SCAN": -1.5, "HSE06": -1.6, "DD-PBE0": -1.7, "HISS": -1.9, "HSE06, relaxed": -1.6}, "range_in_decades": 0.4, "H's_rate_over_D's": 1.0}}}, {"hop": "from H on metal to a hydroxyl", "saddles_on_the_way": 2, "H_moves_Å": [2.7], "film's_change": {"furthest_move": "O by 0.93 Å", "move_over_0.5_Å": "2 O, 2 Zn and 1 Ga", "bonds_broken": "4 Ga–O and 2 Zn–O", "bonds_made": "2 Ga–O and 2 Zn–O"}, "saddle": {"its_unstable_mode_moves_most": "H", "hydrogen": [{"nearest_O_Å": 1.51, "its_metals": "Ga at 1.84 Å (3 O), Ga at 1.91 Å (3 O)", "Bader_charge_e": -0.13}], "atoms_within_3.5_Å_of_the_moving_H_xyz": "H 0.00 0.00 0.00; O 0.09 -1.29 -0.78; Ga 0.96 1.58 -0.06; Ga -1.60 0.14 1.03; Ga 1.59 -0.88 -1.65; O 1.55 0.98 -1.80; O -2.51 0.24 -0.73; O -1.62 -1.68 1.27; Zn -1.04 -2.80 -0.51; O 2.66 1.26 0.78; O -0.46 0.02 3.13; O 3.09 -1.33 -0.61; Ga -2.28 1.77 -1.85; O 0.67 3.39 -0.02", "imaginary_wavenumber_cm⁻¹": 1162}, "end": {"hydrogen_is": "a hydroxyl", "hydrogen": [{"nearest_O_Å": 1.001, "next_O_Å": 1.7, "between_those_O_Å": 2.67, "nearest_O's_metals": "Ga at 1.84 Å (4 O), Zn at 1.94 Å (5 O)", "Bader_charge_e": 0.64}], "trapped_electrons": {"in_a_bond_whose_level_is_mixed_with_r²SCAN's_highest_valence_state,_or_lies_under_it": "Ga with 3 O (and gains 0.57 e), Ga with 3 O (and gains 0.69 e)", "closest_of_those_metals": "Ga–Ga at 2.62 Å, against 3.47 in the perfect film"}}, "end_over_the_start_eV": {"r²SCAN": 0.36, "HSE06": 0.28, "DD-PBE0": 0.32, "HISS": 0.33, "HSE06, relaxed": 0.28}, "barrier_eV": {"r²SCAN": 2.01, "HSE06": 2.06, "DD-PBE0": 2.12, "HISS": 2.19, "HSE06, relaxed": 2.06}, "barrier's_range_across_methods": {"eV": 0.17, "percent_of_their_mean": 8}, "zero-point_change_eV": -0.06, "rates": {"100 °C": {"prefactor_THz": 620.0, "log10_of_the_rate_per_second": {"r²SCAN": -12.4, "HSE06": -13.0, "DD-PBE0": -13.9, "HISS": -14.7, "HSE06, relaxed": -13.0}, "range_in_decades": 2.4, "H's_rate_over_D's": 2.9}, "250 °C": {"prefactor_THz": 280.0, "log10_of_the_rate_per_second": {"r²SCAN": -4.9, "HSE06": -5.4, "DD-PBE0": -6.0, "HISS": -6.6, "HSE06, relaxed": -5.4}, "range_in_decades": 1.7, "H's_rate_over_D's": 1.9}, "400 °C": {"prefactor_THz": 210.0, "log10_of_the_rate_per_second": {"r²SCAN": -0.7, "HSE06": -1.1, "DD-PBE0": -1.6, "HISS": -2.1, "HSE06, relaxed": -1.1}, "range_in_decades": 1.3, "H's_rate_over_D's": 1.7}}}]}], "note_on_the_runs": "A run of rough relaxations has up to four, with the time of all and the steps of the longest.", "run_times": ["rough r²SCAN relaxations of a search, in our DFT code, 9 runs (168 atoms): 481 to 1,518 s each on 4 vCPUs (AMD EPYC, Intel Xeon).", "rough r²SCAN bands, with their saddles and descents, in our DFT code, 24 runs (168 atoms): 572 to 3,216 s each on 4 vCPUs (AMD EPYC, Intel Xeon).", "r²SCAN saddle search and single point, in our DFT code, 3 runs (168 atoms): 173 to 260 s each on 8 vCPUs (AMD EPYC).", "single points in HSE06, DD-PBE0, HISS, with the search for lower states, in our DFT code, 6 runs (168 atoms): 38 to 69 s each on one H100.", "HSE06 saddle search and single point, in our DFT code, 3 runs (168 atoms): 29 to 44 s each on one H100.", "r²SCAN relaxation and single point, in our DFT code, 3 runs (168 atoms): 171 to 480 s each on 8 vCPUs (AMD EPYC, Intel Xeon).", "HSE06 relaxation and single point, in our DFT code, 3 runs (168 atoms): 21 to 25 s each on one H100.", "the whole cell's rough r²SCAN force constants, by finite differences, in our DFT code, 4 runs (168 atoms): 162 to 187 s each on one H100."]}